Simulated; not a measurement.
{"formula": "LaAsSe", "space_group": "Cmce", "property": "Bader charges", "method": {"name": "r²SCAN+rVV10, with Bader's analysis of the density", "program": "our DFT code", "known_error": "In our tests on over 100 crystals, our DFT code's and VASP's mean charges of an element differed by 0.01 e in the median, and by about 0.3 e at most, in perchlorates, where our DFT code's match a calculation with all the electrons."}, "notes": ["A Bader charge is not an oxidation state: in a salt it's usually smaller, and in an alloy it also counts how the atoms share the space.", "Our own script averages the atoms' charges, and gives any maximum of the density on a bond between two like atoms of a non-metal or metalloid to those atoms.", "Electrons between the atoms, as in an electride, count as an atom's unless the density has a maximum there."], "caution": "The crystal's structure or ground state is in some doubt; see the notes after the results.", "structure": {"cell": {"a": 5.831, "b": 5.764, "c": 18.168}, "sites": [["La", "8f", 0, 0.2403, 0.1412], ["As", "8d", 0.287, 0, 0], ["Se", "8f", 0, 0.2421, 0.3139]], "relaxed_in": "r²SCAN+rVV10", "starting_structure": "a guess, made by putting other elements into another crystal's structure, and relaxing or resizing it with learned potentials"}, "values": {"mean_charges_e": {"La": 1.75, "As": -0.54, "Se": -1.21}, "mean_basin_volumes_Å3": {"La": 20.9, "As": 25.6, "Se": 29.8}}, "ground_state": {"method": "r²SCAN+rVV10", "program": "our DFT code", "energy_above_hull_meV_per_atom": 20, "magnetic_order": "none"}, "notes_on_the_results": {"notes": ["The remaining notes are on the crystal's structure and ground state.", "The crystal lies 20 meV per atom above another structure of this formula, one built by analogy with a form of CeAsSe, in space group Pnma.", "The ground state's bands, in r²SCAN+rVV10, touch or overlap only slightly, and that functional can close a real gap."]}, "run_times": {"this_property": ["Our DFT code, r²SCAN+rVV10 single point with Bader charges (12 atoms, 128 k-points): 56 s on 4 vCPUs (Intel Xeon)."]}}